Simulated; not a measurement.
{"material": "P2₁/m Ta₂Se₃(10-1) on Immm Sr₂PdO₃(001)", "family": "metals on semiconductors and insulators", "design": {"substrate": "Sr2PdO3", "film": "Ta2Se3", "fit": 1}, "method": "One abrupt interface between two stoichiometric slabs in vacuum, at 0 K, with the film strained to the substrate. Each crystal was relaxed beforehand in r²SCAN+rVV10 in VASP. The learned potential PET-MAD ranked its faces and endings, and with D3 chose the arrangement, and but for a ferromagnet set the film's thinning and inner displacements and each slab's far face, which DFT holds as they are. r²SCAN+rVV10 in our DFT code (PAW, 480 eV, dipole correction) relaxed up to 6 Å on each side of the interface, and the same atoms of each slab alone, for up to three pairs of endings. The values are those of the pair with the highest work of separation less what its two cuts cost in the potential. Band edges are those of the unstrained bulk crystals in HSE06, plus any spin–orbit shift from r²SCAN in VASP, lined up by the atoms' potentials in each slab's middle, and followed to the interface along any field there.", "check_against_measurements": {"summary": "The barriers were compared with published measurements on 249 pairs, whatever face was measured and with a pair's two barriers related by its measured gap, and were 0.45 eV off for electrons and 0.53 for holes (root mean square), with the largest misses on wide gaps. Their differences between two substrates under one metal beat predicting none, though for electrons only narrowly without the gaps of over 5 eV, but those between two metals on one substrate didn't: they were 0.44 eV off against 0.38, though 70% of those measured at 0.2 eV or more had the right sign. The works were compared with those of 62 pairs, mostly from liquid drops on ceramics or glass and then raised by 28% (the median by which the solid metals' calculated surface energies exceed their liquids' measured surface tensions), and were 0.76 J/m² too high on average, most of all on nitrides, SiC and diamond, and their differences were worse than predicting none (1.04 against 0.54 J/m²). The dipole is unchecked. Where two metals' barriers were calculated to differ by 0.65 eV or more, the measured difference was typically a third of that, so a ranking of metals is the calculation's, and may not hold in real contacts. The 25 electron barriers that were calculated at 0.6 eV or less, with 1.5 eV or more for holes, were 0.5 eV too low on average. About a fifth of the library was added after this comparison: most of its magnets, ordered alloys and semimetals, every crystal of over 24 atoms, and those with Pr, Nd or a noble gas. Eleven electron barriers with those metals, seven of them Cr's, were then 0.77 eV off, or 0.43 without Cr on BN, which was 2.2 eV too low. Three more were stopped unfinished.", "properties": {"electron barrier": {"bar": "missed, with an error in a change of substrate of 0.63 eV, against a bar of 0.40 and 1.31 for predicting no change", "least_change_taken_as_resolved": "0.65 eV"}, "hole barrier": {"bar": "missed, with an error in a change of substrate of 0.80 eV, against a bar of 0.40 and 1.71 for predicting no change", "least_change_taken_as_resolved": "0.8 eV"}}, "failed": {"a barrier's change between two metals on one substrate": "an error of 0.44 eV, against a bar of 0.40 and 0.38 for predicting no change", "work of separation": "an error in a change of 1.04 J/m², against a bar of 0.45 and 0.54 for predicting no change"}}, "known_limit": "Against measurements of liquid metals on crystals with a gap, this method's works of separation did worse than predicting no change. They are those of ideal, clean faces, and can be many times the measured ones, above all on diamond, SiC and nitrides. Our DFT code often warns that a k-mesh, which is shifted off Γ, lacks the crystal's symmetry. For 107 bulk crystals with that warning, the HSE06 gaps were within 0.1 eV of VASP's. Its effect on the slabs is untested.", "warnings": ["Nothing tests whether the two crystals would react, or whether this interface could be grown. Other faces, endings or oxygen contents can give very different values."], "caution": "Some of these results are doubtful; see the notes after them.", "substrate": {"formula": "Sr2PdO3", "space_group": "Immm", "lattice_lengths_A": [3.518, 3.992, 12.779], "face": "(001)", "cells_in_the_ending": 1, "outer_planes_before_relaxing": "SrO, PdO at 2.0 Å", "hse06_gap_eV": 2.03, "spin_orbit_coupling_included": true, "bare_ionisation_energy_eV": 3.89, "bare_electron_affinity_eV": 1.86}, "film": {"formula": "Ta2Se3", "space_group": "P2_1/m", "lattice_lengths_A": [6.552, 3.415, 9.216], "face": "(10-1)", "cells_in_the_ending": 1, "outer_planes_before_relaxing": "Se₂, Se at 0.5 Å, Ta at 0.8 Å, Ta₂ at 1.8 Å", "bare_work_function_eV": 4.55}, "fit": "2 cells of Ta₂Se₃(10-1) on 5 of Sr₂PdO₃(001), with [010] along [100], in 70.2 Å² and 160 atoms; the film is strained by +3.0% and +0.7% in the plane and −1.2% along its normal", "values": {"electron_barrier_eV": 1.12, "hole_barrier_eV": 0.91, "work_of_separation_J_per_m2": 0.51, "shortest_distance_across_A": 3.07, "interface_dipole_eV": 1.57}, "standard_errors": {"electron_barrier_eV": 0.2, "hole_barrier_eV": 0.2}, "definitions": {"electron_barrier_eV": "The substrate's conduction edge less the Fermi level.", "hole_barrier_eV": "The Fermi level less the substrate's valence edge.", "work_of_separation_J_per_m2": "The energy to part the interface into two relaxed slabs, with the film still strained.", "shortest_distance_across_A": "The shortest distance between an atom of the substrate and one of the film.", "interface_dipole_eV": "How far joining raises the film's levels against the substrate's, from where a common vacuum level puts them.", "standard_errors": "Rough allowances for tied endings, a field in a slab or charge in r²SCAN's bands. They aren't statistical, and leave out the method's own error."}, "search": ["the learned potential PET-MAD, with D3's dispersion, relaxed 32 placings, and has a work of separation of 0.60 J/m² for this one", "Sr₂PdO₃ ends, before relaxing and in one cell of its face, in SrO, PdO at 2.0 Å", "Ta₂Se₃ ends, before relaxing and in one cell of its face, in Se₂, Se at 0.5 Å, Ta at 0.8 Å, Ta₂ at 1.8 Å"], "other_endings": [], "bonding": "shortest distance across 3.07 Å (Se–O, the film's atom first); contacts within 1.17 times their covalent radii and 0.7 Å of both atoms' shortest: Se–Sr 10.0 per nm² at 3.15–3.54 Å", "structure": {"cell_A": [[3.518, 0.0, 0.0], [0.0, 19.962, 0.0], [0.0, 0.0, 50.4]], "symbols": "O Sr Pd O Sr O O Sr Pd O Sr O O Sr Pd O Sr O O Sr Pd O Sr O O Sr Pd O Sr O O Sr Pd O Sr O O Sr Pd O Sr O O Sr Pd O Sr O O Sr Pd O Sr O O Sr Pd O Sr O O Sr Pd O Sr O O Sr Pd O Sr O O Sr Pd O Sr O O Sr Pd O Sr O O Sr Pd O Sr O O Sr Pd O Sr O O Sr Pd O Sr O O Sr Pd O Sr O O Sr Pd O Sr O O Sr Pd O Sr O Se Se Se Ta Ta Ta Ta Se Se Se Se Se Se Ta Ta Ta Ta Se Se Se Se Se Se Ta Ta Ta Ta Se Se Se Se Se Se Ta Ta Ta Ta Se Se Se", "substrate_atoms": 120, "positions_from_the_learned_potential_A": [[1.76, 2.0, 7.47], [3.52, 19.96, 7.61], [1.76, 1.99, 9.51], [1.75, 3.99, 9.42], [3.52, 3.99, 11.37], [1.76, 1.99, 11.55], [0.0, 3.99, 13.83], [1.76, 2.0, 14.0], [0.0, 3.99, 15.88], [0.0, 2.0, 15.88], [1.76, 2.0, 17.76], [0.0, 3.99, 17.93], [1.76, 2.0, 20.22], [3.52, 0.0, 20.39], [1.76, 2.0, 22.27], [1.76, 3.99, 22.27], [0.0, 3.99, 24.15], [1.76, 2.0, 24.32], [0.03, 19.93, 26.59], [1.74, 1.99, 26.79], [0.03, 19.94, 28.65], [3.47, 2.0, 28.67], [1.74, 1.99, 30.55], [0.02, 0.02, 30.64], [1.76, 5.99, 7.47], [3.52, 3.99, 7.61], [1.76, 5.99, 9.51], [1.75, 7.98, 9.42], [3.52, 7.98, 11.37], [1.76, 5.99, 11.55], [0.0, 7.98, 13.83], [1.76, 5.99, 14.0], [0.0, 7.98, 15.88], [0.0, 5.99, 15.88], [1.76, 5.99, 17.76], [0.0, 7.98, 17.93], [1.76, 5.99, 20.22], [3.52, 3.99, 20.39], [1.76, 5.99, 22.27], [1.76, 7.98, 22.27], [0.0, 7.98, 24.15], [1.76, 5.99, 24.32], [3.5, 4.0, 26.61], [1.67, 6.0, 26.78], [3.5, 4.02, 28.67], [3.26, 6.01, 28.68], [1.68, 6.01, 30.61], [3.5, 4.02, 30.7], [1.76, 9.98, 7.47], [3.52, 7.98, 7.61], [1.76, 9.98, 9.51], [1.75, 11.98, 9.42], [3.52, 11.98, 11.37], [1.76, 9.98, 11.55], [0.0, 11.98, 13.83], [1.76, 9.98, 14.0], [0.0, 11.98, 15.88], [0.0, 9.98, 15.88], [1.76, 9.98, 17.76], [0.0, 11.98, 17.93], [1.76, 9.98, 20.22], [3.52, 7.98, 20.39], [1.76, 9.98, 22.27], [1.76, 11.98, 22.27], [0.0, 11.98, 24.15], [1.76, 9.98, 24.32], [0.02, 8.02, 26.6], [1.85, 9.98, 26.79], [0.02, 8.0, 28.66], [0.32, 9.99, 28.78], [1.9, 10.01, 30.68], [0.0, 7.96, 30.65], [1.76, 13.97, 7.47], [3.52, 11.98, 7.61], [1.76, 13.97, 9.51], [1.75, 15.97, 9.42], [3.52, 15.97, 11.37], [1.76, 13.97, 11.55], [0.0, 15.97, 13.83], [1.76, 13.97, 14.0], [0.0, 15.97, 15.88], [0.0, 13.97, 15.88], [1.76, 13.97, 17.76], [0.0, 15.97, 17.93], [1.76, 13.97, 20.22], [3.52, 11.98, 20.39], [1.76, 13.97, 22.27], [1.76, 15.97, 22.27], [0.0, 15.97, 24.15], [1.76, 13.97, 24.32], [0.01, 11.96, 26.6], [1.68, 13.97, 26.79], [0.03, 11.97, 28.66], [3.26, 13.97, 28.68], [1.73, 13.97, 30.63], [0.04, 12.01, 30.66], [1.76, 17.97, 7.47], [3.52, 15.97, 7.61], [1.76, 17.96, 9.51], [1.75, 19.96, 9.42], [3.52, 19.96, 11.37], [1.76, 17.96, 11.55], [0.0, 0.0, 13.83], [1.76, 17.97, 14.0], [0.0, 0.0, 15.88], [0.0, 17.97, 15.88], [1.76, 17.97, 17.76], [0.0, 0.0, 17.93], [1.76, 17.97, 20.22], [3.52, 15.97, 20.39], [1.76, 17.97, 22.27], [1.76, 0.0, 22.27], [0.0, 19.96, 24.15], [1.76, 17.97, 24.32], [0.01, 15.99, 26.62], [1.84, 17.96, 26.8], [0.02, 15.96, 28.68], [0.29, 17.95, 28.79], [1.89, 17.96, 30.69], [0.03, 15.93, 30.69], [0.15, 19.95, 42.81], [1.9, 3.26, 42.93], [0.14, 6.29, 42.54], [1.9, 8.11, 42.01], [1.9, 1.35, 41.26], [0.15, 3.85, 41.15], [0.15, 7.09, 40.01], [1.91, 8.98, 39.67], [0.15, 1.93, 39.51], [1.91, 5.08, 39.4], [0.15, 7.17, 37.03], [1.91, 0.35, 36.96], [0.15, 3.28, 36.75], [1.91, 5.16, 36.42], [1.9, 8.47, 35.3], [0.15, 0.87, 35.21], [0.15, 4.17, 34.41], [1.91, 6.0, 33.91], [0.15, 9.04, 33.51], [1.91, 2.26, 33.68], [0.15, 9.97, 42.81], [1.9, 13.24, 42.93], [0.14, 16.27, 42.54], [1.9, 18.09, 42.01], [1.9, 11.33, 41.26], [0.15, 13.83, 41.15], [0.15, 17.07, 40.01], [1.91, 18.96, 39.67], [0.15, 11.91, 39.51], [1.91, 15.06, 39.4], [0.15, 17.14, 37.06], [1.9, 10.35, 36.96], [0.14, 13.27, 36.8], [1.9, 15.14, 36.47], [1.91, 18.39, 35.32], [0.14, 10.92, 35.23], [0.14, 14.13, 34.46], [1.9, 15.94, 33.92], [0.15, 18.94, 33.52], [1.9, 12.28, 33.63]], "relaxed_positions_A": [[1.76, 2.0, 7.47], [3.52, 19.96, 7.61], [1.76, 1.99, 9.51], [1.75, 3.99, 9.42], [3.52, 3.99, 11.37], [1.76, 1.99, 11.55], [0.0, 3.99, 13.83], [1.76, 2.0, 14.0], [0.0, 3.99, 15.88], [0.0, 2.0, 15.88], [1.76, 2.0, 17.76], [0.0, 3.99, 17.93], [1.76, 2.0, 20.22], [3.52, 0.0, 20.39], [1.76, 2.0, 22.27], [1.76, 3.99, 22.27], [0.0, 3.99, 24.15], [1.76, 2.0, 24.32], [0.02, 19.93, 26.59], [1.74, 1.99, 26.78], [0.02, 19.94, 28.65], [3.47, 2.0, 28.65], [1.74, 1.99, 30.52], [0.01, 0.02, 30.65], [1.76, 5.99, 7.47], [3.52, 3.99, 7.61], [1.76, 5.99, 9.51], [1.75, 7.98, 9.42], [3.52, 7.98, 11.37], [1.76, 5.99, 11.55], [0.0, 7.98, 13.83], [1.76, 5.99, 14.0], [0.0, 7.98, 15.88], [0.0, 5.99, 15.88], [1.76, 5.99, 17.76], [0.0, 7.98, 17.93], [1.76, 5.99, 20.22], [3.52, 3.99, 20.39], [1.76, 5.99, 22.27], [1.76, 7.98, 22.27], [0.0, 7.98, 24.15], [1.76, 5.99, 24.32], [3.51, 4.0, 26.61], [1.69, 6.0, 26.78], [3.51, 4.01, 28.67], [3.31, 6.0, 28.68], [1.69, 6.0, 30.58], [3.51, 4.0, 30.72], [1.76, 9.98, 7.47], [3.52, 7.98, 7.61], [1.76, 9.98, 9.51], [1.75, 11.98, 9.42], [3.52, 11.98, 11.37], [1.76, 9.98, 11.55], [0.0, 11.98, 13.83], [1.76, 9.98, 14.0], [0.0, 11.98, 15.88], [0.0, 9.98, 15.88], [1.76, 9.98, 17.76], [0.0, 11.98, 17.93], [1.76, 9.98, 20.22], [3.52, 7.98, 20.39], [1.76, 9.98, 22.27], [1.76, 11.98, 22.27], [0.0, 11.98, 24.15], [1.76, 9.98, 24.32], [0.02, 8.01, 26.59], [1.84, 9.98, 26.78], [0.02, 7.99, 28.66], [0.27, 9.98, 28.76], [1.88, 10.0, 30.64], [-0.0, 7.96, 30.66], [1.76, 13.97, 7.47], [3.52, 11.98, 7.61], [1.76, 13.97, 9.51], [1.75, 15.97, 9.42], [3.52, 15.97, 11.37], [1.76, 13.97, 11.55], [0.0, 15.97, 13.83], [1.76, 13.97, 14.0], [0.0, 15.97, 15.88], [0.0, 13.97, 15.88], [1.76, 13.97, 17.76], [0.0, 15.97, 17.93], [1.76, 13.97, 20.22], [3.52, 11.98, 20.39], [1.76, 13.97, 22.27], [1.76, 15.97, 22.27], [0.0, 15.97, 24.15], [1.76, 13.97, 24.32], [0.01, 11.96, 26.59], [1.69, 13.97, 26.77], [0.02, 11.97, 28.66], [3.31, 13.97, 28.65], [1.72, 13.96, 30.56], [0.03, 12.0, 30.67], [1.76, 17.97, 7.47], [3.52, 15.97, 7.61], [1.76, 17.96, 9.51], [1.75, 19.96, 9.42], [3.52, 19.96, 11.37], [1.76, 17.96, 11.55], [0.0, 0.0, 13.83], [1.76, 17.97, 14.0], [0.0, 0.0, 15.88], [0.0, 17.97, 15.88], [1.76, 17.97, 17.76], [0.0, 0.0, 17.93], [1.76, 17.97, 20.22], [3.52, 15.97, 20.39], [1.76, 17.97, 22.27], [1.76, 0.0, 22.27], [0.0, 19.96, 24.15], [1.76, 17.97, 24.32], [0.01, 15.99, 26.61], [1.83, 17.96, 26.79], [0.02, 15.96, 28.68], [0.26, 17.95, 28.78], [1.88, 17.95, 30.66], [0.02, 15.93, 30.7], [0.14, 19.93, 42.87], [1.89, 3.24, 42.99], [0.13, 6.27, 42.6], [1.89, 8.08, 42.07], [1.89, 1.33, 41.32], [0.14, 3.83, 41.21], [0.14, 7.06, 40.07], [1.9, 8.96, 39.73], [0.14, 1.91, 39.57], [1.9, 5.06, 39.46], [0.14, 7.15, 37.04], [1.9, 0.36, 36.98], [0.14, 3.32, 36.76], [1.9, 5.17, 36.37], [1.9, 8.44, 35.32], [0.14, 0.92, 35.23], [0.14, 4.17, 34.37], [1.9, 6.02, 33.88], [0.14, 9.06, 33.52], [1.9, 2.26, 33.66], [0.14, 9.95, 42.87], [1.89, 13.22, 42.99], [0.13, 16.25, 42.6], [1.89, 18.07, 42.07], [1.89, 11.31, 41.32], [0.14, 13.81, 41.21], [0.14, 17.05, 40.07], [1.9, 18.94, 39.73], [0.14, 11.89, 39.57], [1.9, 15.04, 39.46], [0.13, 17.13, 37.1], [1.89, 10.35, 36.98], [0.13, 13.29, 36.83], [1.89, 15.15, 36.44], [1.9, 18.37, 35.36], [0.13, 10.95, 35.24], [0.13, 14.14, 34.45], [1.89, 15.96, 33.92], [0.14, 18.96, 33.55], [1.89, 12.28, 33.63]], "largest_force_eV_per_A": 0.028}, "notes_on_the_results": {"warnings": ["The Fermi level has reached r²SCAN's own valence band, whose carriers hold it back, so the barriers are less sure. The edges are read just behind the relaxed atoms."]}, "run_times": ["structure search with the learned potential PET-MAD and D3 (160 atoms): 297 s on 16 vCPUs (AMD EPYC).", "r²SCAN+rVV10 potentials and edges of a bulk crystal in our DFT code (6 atoms): 5 s on 16 vCPUs (AMD EPYC).", "HSE06 band edges of a bulk crystal in our DFT code (6 atoms): 12 s on 16 vCPUs (AMD EPYC).", "r²SCAN+rVV10 relaxation of a slab in our DFT code, 3 runs (40 to 160 atoms): 86 to 1,205 s each on 16 vCPUs (AMD EPYC, Intel Xeon).", "r²SCAN+rVV10 single point of a slab in our DFT code (160 atoms): 654 s on 60 vCPUs (AMD EPYC).", "r²SCAN+rVV10 single point of a slab in our DFT code, 2 runs (40 to 120 atoms): 35 to 269 s each on 16 vCPUs (AMD EPYC)."]}